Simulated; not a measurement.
{"material": "Pmmn Ag₃Sn(100) on Cmce FeSi₂(110)", "family": "metals on semiconductors and insulators", "design": {"substrate": "FeSi2", "film": "Ag3Sn", "fit": 1}, "method": "One abrupt interface between two stoichiometric slabs in vacuum, at 0 K, with the film strained to the substrate. Indices are on the axes of each space group's standard setting. Each crystal was relaxed beforehand in r²SCAN+rVV10 in VASP. The learned potential PET-MAD ranked its faces and endings, and with D3 chose the arrangement, and but for magnetic metals and some other magnets set the film's thinning and inner displacements and each slab's far face, which DFT holds as they are. r²SCAN+rVV10 in our DFT code (PAW, 480 eV, dipole correction) relaxed up to 6 Å on each side of the interface, and the same atoms of each slab alone, for up to three pairs of endings. The values are those of the pair with the highest work of separation less the cost of its two cuts, which is the potential's less what the bare slabs gain in DFT. Band edges are those of the unstrained bulk crystals in HSE06, plus any spin–orbit shift from r²SCAN in VASP, lined up by the atoms' potentials in each slab's middle, and followed to the interface along any field there.", "check_against_measurements": {"summary": "The barriers were compared with published measurements on 249 pairs, whatever face was measured and with a pair's two barriers related by its measured gap, and were 0.45 eV off for electrons and 0.53 for holes (root mean square), with the largest misses on wide gaps. Their differences between two substrates under one metal beat predicting none, though for electrons only narrowly without the gaps of over 5 eV, but those between two metals on one substrate didn't: they were 0.44 eV off against 0.38, though 70% of those measured at 0.2 eV or more had the right sign. The works were compared with those of 62 pairs, mostly from liquid drops on ceramics or glass and then raised by 28% (the median by which the solid metals' calculated surface energies exceed their liquids' measured surface tensions), and were 0.76 J/m² too high on average, most of all on nitrides, SiC and diamond, and their differences were worse than predicting none (1.04 against 0.54 J/m²). The dipole is unchecked. Where two metals' barriers were calculated to differ by 0.65 eV or more, the measured difference was typically a third of that, so a ranking of metals is the calculation's, and may not hold in real contacts. The 25 electron barriers that were calculated at 0.6 eV or less, with 1.5 eV or more for holes, were 0.5 eV too low on average. About a fifth of the library was added after this comparison: most of its magnets, ordered alloys and semimetals, every crystal of over 24 atoms, and those with Pr, Nd or a noble gas. Eleven electron barriers with those metals, seven of them Cr's, were then 0.77 eV off, or 0.43 without Cr on BN, which was 2.2 eV too low. Three more were stopped unfinished.", "properties": {"electron barrier": {"bar": "missed, with an error in a change of substrate of 0.63 eV, against a bar of 0.40 and 1.31 for predicting no change", "least_change_taken_as_resolved": "0.65 eV"}, "hole barrier": {"bar": "missed, with an error in a change of substrate of 0.80 eV, against a bar of 0.40 and 1.71 for predicting no change", "least_change_taken_as_resolved": "0.8 eV"}}, "failed": {"a barrier's change between two metals on one substrate": "an error of 0.44 eV, against a bar of 0.40 and 0.38 for predicting no change", "work of separation": "an error in a change of 1.04 J/m², against a bar of 0.45 and 0.54 for predicting no change"}}, "warnings": ["Nothing tests how far the two crystals would react in time, or whether this interface could be grown. Other faces, endings or oxygen contents can give very different values."], "caution": "Some of these results are doubtful; see the notes after them.", "substrate": {"formula": "FeSi2", "space_group": "Cmce", "lattice_lengths_A": [9.8, 7.695, 7.743], "face": "(110)", "cells_in_the_ending": 1, "outer_planes_before_relaxing": "Si₂, FeSi₂ at 0.5 Å, Fe at 0.8 Å, Fe₂Si at 1.4 Å", "on_the_relaxed_bare_face": "each element's outermost atom lies at a depth of 0.0 Å for Si and 0.5 Å for Fe", "hse06_gap_eV": 1.62, "r2scan_rvv10_gap_without_spin_orbit_coupling_eV": 0.97, "spin_orbit_coupling_included": false, "bare_ionisation_energy_eV": 5.37, "bare_electron_affinity_eV": 3.74}, "film": {"formula": "Ag3Sn", "space_group": "Pmmn", "lattice_lengths_A": [4.764, 6.022, 5.165], "face": "(100)", "cells_in_the_ending": 1, "outer_planes_before_relaxing": "Ag₃Sn, Ag₃Sn at 2.4 Å", "on_the_relaxed_bare_face": "each element's outermost atom lies at a depth of 0.0 Å for Sn and 0.1 Å for Ag", "note": "The lattice lengths are the unstrained crystal's, and the bare levels the strained film's.", "bare_work_function_eV": 4.52}, "fit": "3 cells of Ag₃Sn(100) on 2 of FeSi₂(110), with [010] along [1-10], in 96.5 Å² and 252 atoms; the film is strained by +3.5% and −0.1% in the plane and −1.5% along its normal", "values": {"electron_barrier_eV": 1.06, "hole_barrier_eV": 0.56, "work_of_separation_J_per_m2": 1.95, "shortest_distance_across_A": 2.46, "interface_dipole_eV": -0.29}, "standard_errors": {}, "definitions": {"electron_barrier_eV": "The substrate's conduction edge less the Fermi level.", "hole_barrier_eV": "The Fermi level less the substrate's valence edge.", "work_of_separation_J_per_m2": "The energy to part the interface into two relaxed slabs, with the film still strained.", "shortest_distance_across_A": "The shortest distance between an atom of the substrate and one of the film.", "interface_dipole_eV": "How far joining raises the film's levels against the substrate's, from where a common vacuum level puts them."}, "search": ["the learned potential PET-MAD, with D3's dispersion, relaxed 32 placings, and has a work of separation of 2.15 J/m² for this one", "FeSi₂ ends, before relaxing and in one cell of its face, in Si₂, FeSi₂ at 0.5 Å, Fe at 0.8 Å, Fe₂Si at 1.4 Å", "Ag₃Sn ends, before relaxing and in one cell of its face, in Ag₃Sn, Ag₃Sn at 2.4 Å"], "other_endings": [], "bonding": "shortest distance across 2.46 Å (Ag–Si, the film's atom first); contacts within 1.17 times their covalent radii and 0.7 Å of both atoms' shortest: Ag–Si 14.5 per nm² at 2.46–2.98 Å, Sn–Si 4.1 per nm² at 2.60–2.88 Å, Sn–Fe 3.1 per nm² at 2.69–3.13 Å, Ag–Fe 9.3 per nm² at 2.75–3.12 Å", "structure": {"cell_A": [[6.23, 0.0, 0.0], [0.0, 15.486, 0.0], [0.0, 0.0, 48.0]], "symbols": "Si Si Si Si Fe Fe Fe Fe Si Si Si Si Si Si Si Si Fe Fe Fe Fe Si Si Si Si Si Si Si Si Fe Fe Fe Fe Si Si Si Si Si Si Si Si Fe Fe Fe Fe Si Si Si Si Si Si Si Si Fe Fe Fe Fe Si Si Si Si Si Si Si Si Fe Fe Fe Fe Si Si Si Si Si Si Si Si Fe Fe Fe Fe Si Si Si Si Si Si Si Si Fe Fe Fe Fe Si Si Si Si Si Si Si Si Fe Fe Fe Fe Si Si Si Si Si Si Si Si Fe Fe Fe Fe Si Si Si Si Si Si Si Si Fe Fe Fe Fe Si Si Si Si Si Si Si Si Fe Fe Fe Fe Si Si Si Si Si Si Si Si Fe Fe Fe Fe Si Si Si Si Si Si Si Si Fe Fe Fe Fe Si Si Si Si Si Si Si Si Fe Fe Fe Fe Si Si Si Si Si Si Si Si Fe Fe Fe Fe Si Si Si Si Ag Ag Ag Sn Ag Ag Ag Sn Ag Ag Ag Sn Ag Ag Ag Sn Ag Ag Ag Sn Ag Ag Ag Sn Ag Ag Ag Sn Ag Ag Ag Sn Ag Ag Ag Sn Ag Ag Ag Sn Ag Ag Ag Sn Ag Ag Ag Sn Ag Ag Ag Sn Ag Ag Ag Sn Ag Ag Ag Sn", "substrate_atoms": 192, "positions_from_the_learned_potential_A": [[4.79, 2.15, 6.79], [1.73, 3.49, 6.83], [2.01, 7.4, 6.99], [5.18, 5.65, 7.12], [0.63, 1.52, 7.39], [4.27, 0.04, 7.51], [3.74, 3.92, 7.86], [1.19, 5.39, 7.98], [2.83, 1.77, 8.11], [6.02, 3.58, 8.29], [0.03, 7.35, 8.53], [3.28, 6.03, 8.65], [0.87, 1.77, 9.66], [4.13, 0.38, 9.76], [4.34, 4.26, 10.04], [1.3, 5.98, 10.18], [2.97, 2.41, 10.36], [0.38, 3.87, 10.5], [6.11, 15.48, 10.88], [3.51, 6.28, 11.02], [5.2, 2.11, 11.15], [2.15, 0.37, 11.3], [2.37, 4.25, 11.6], [5.62, 5.63, 11.68], [3.25, 2.11, 12.67], [0.27, 3.49, 12.77], [0.49, 7.36, 13.05], [3.67, 5.63, 13.21], [5.35, 1.45, 13.34], [2.76, 0.0, 13.49], [2.25, 3.87, 13.89], [5.89, 5.32, 14.03], [1.34, 1.76, 14.16], [4.52, 3.49, 14.32], [4.74, 7.36, 14.61], [1.77, 5.99, 14.7], [5.62, 1.76, 15.7], [2.64, 0.38, 15.79], [2.87, 4.26, 16.08], [6.04, 5.99, 16.24], [1.5, 2.42, 16.37], [5.14, 3.87, 16.51], [4.63, 0.0, 16.91], [2.04, 6.29, 17.06], [3.72, 2.11, 17.19], [0.67, 0.38, 17.35], [0.89, 4.26, 17.63], [4.14, 5.63, 17.73], [1.77, 2.11, 18.72], [5.02, 3.49, 18.82], [5.24, 7.36, 19.11], [2.19, 5.63, 19.26], [3.87, 1.45, 19.39], [1.29, 0.0, 19.54], [0.77, 3.87, 19.94], [4.41, 5.32, 20.08], [6.1, 1.76, 20.22], [3.04, 3.49, 20.37], [3.27, 7.36, 20.66], [0.29, 5.99, 20.76], [4.14, 1.76, 21.75], [1.17, 0.38, 21.85], [1.39, 4.26, 22.13], [4.57, 5.99, 22.29], [0.02, 2.42, 22.42], [3.66, 3.87, 22.56], [3.15, 0.0, 22.97], [0.56, 6.29, 23.11], [2.24, 2.11, 23.24], [5.42, 0.38, 23.4], [5.64, 4.26, 23.68], [2.67, 5.63, 23.78], [0.28, 2.11, 24.76], [3.54, 3.5, 24.85], [3.76, 7.37, 25.15], [0.71, 5.64, 25.31], [2.38, 1.47, 25.42], [6.01, 0.0, 25.57], [5.52, 3.88, 25.96], [2.93, 5.34, 26.12], [4.6, 1.77, 26.25], [1.56, 3.49, 26.38], [1.77, 7.38, 26.69], [5.04, 5.98, 26.79], [2.61, 1.72, 27.76], [5.86, 0.38, 27.89], [6.1, 4.17, 28.13], [3.07, 6.01, 28.31], [4.68, 2.36, 28.43], [2.15, 3.84, 28.55], [1.64, 15.44, 28.88], [5.27, 6.27, 29.14], [0.7, 2.1, 29.24], [3.87, 0.34, 29.42], [4.14, 4.26, 29.57], [1.13, 5.56, 29.62], [4.79, 9.9, 6.79], [1.73, 11.23, 6.83], [2.01, 15.14, 6.99], [5.18, 13.39, 7.12], [0.63, 9.26, 7.39], [4.27, 7.78, 7.51], [3.74, 11.66, 7.86], [1.19, 13.14, 7.98], [2.83, 9.51, 8.11], [6.02, 11.32, 8.29], [0.03, 15.09, 8.53], [3.28, 13.77, 8.65], [0.87, 9.51, 9.66], [4.13, 8.12, 9.76], [4.34, 12.0, 10.04], [1.3, 13.72, 10.18], [2.97, 10.15, 10.36], [0.38, 11.61, 10.5], [6.11, 7.74, 10.88], [3.51, 14.02, 11.02], [5.2, 9.86, 11.15], [2.15, 8.12, 11.3], [2.37, 12.0, 11.6], [5.62, 13.37, 11.68], [3.25, 9.86, 12.67], [0.27, 11.23, 12.77], [0.49, 15.1, 13.05], [3.67, 13.37, 13.21], [5.35, 9.19, 13.34], [2.76, 7.74, 13.49], [2.25, 11.61, 13.89], [5.89, 13.07, 14.03], [1.34, 9.5, 14.16], [4.52, 11.23, 14.32], [4.74, 15.1, 14.61], [1.77, 13.73, 14.7], [5.62, 9.5, 15.7], [2.64, 8.13, 15.79], [2.87, 12.0, 16.08], [6.04, 13.73, 16.24], [1.5, 10.16, 16.37], [5.14, 11.61, 16.51], [4.63, 7.74, 16.91], [2.04, 14.03, 17.06], [3.72, 9.86, 17.19], [0.67, 8.13, 17.35], [0.89, 12.0, 17.63], [4.14, 13.37, 17.73], [1.77, 9.86, 18.72], [5.02, 11.23, 18.82], [5.24, 15.1, 19.11], [2.19, 13.37, 19.26], [3.87, 9.19, 19.39], [1.29, 7.74, 19.54], [0.77, 11.61, 19.94], [4.41, 13.07, 20.08], [6.1, 9.5, 20.22], [3.04, 11.23, 20.37], [3.27, 15.1, 20.66], [0.29, 13.73, 20.76], [4.14, 9.5, 21.75], [1.17, 8.13, 21.85], [1.39, 12.0, 22.13], [4.57, 13.73, 22.29], [0.02, 10.16, 22.42], [3.66, 11.61, 22.56], [3.15, 7.74, 22.97], [0.56, 14.03, 23.11], [2.24, 9.86, 23.24], [5.42, 8.13, 23.4], [5.64, 12.0, 23.68], [2.67, 13.37, 23.78], [0.29, 9.85, 24.76], [3.55, 11.24, 24.85], [3.76, 15.11, 25.14], [0.71, 13.38, 25.29], [2.39, 9.2, 25.44], [6.02, 7.74, 25.59], [5.54, 11.62, 25.95], [2.94, 13.07, 26.1], [4.62, 9.51, 26.25], [1.58, 11.24, 26.39], [1.77, 15.11, 26.66], [5.05, 13.72, 26.77], [2.63, 9.47, 27.77], [5.9, 8.11, 27.89], [6.16, 11.96, 28.12], [3.11, 13.74, 28.28], [4.74, 10.11, 28.43], [2.2, 11.58, 28.57], [1.63, 7.72, 29.02], [5.32, 13.97, 29.1], [0.69, 9.89, 29.25], [3.92, 8.19, 29.45], [4.22, 12.0, 29.55], [1.2, 13.36, 29.66], [3.22, 7.13, 40.92], [4.82, 4.59, 40.94], [1.61, 4.59, 40.93], [0.1, 7.14, 41.21], [0.1, 3.75, 38.63], [4.84, 6.36, 38.65], [1.6, 6.37, 38.64], [3.22, 3.82, 38.64], [3.22, 7.16, 36.28], [4.77, 4.62, 36.28], [1.66, 4.63, 36.28], [0.1, 7.16, 36.28], [0.2, 3.8, 34.01], [4.72, 6.42, 33.98], [1.54, 6.32, 33.82], [3.32, 3.83, 33.95], [3.02, 6.99, 31.52], [5.17, 4.82, 31.74], [1.99, 4.3, 31.56], [6.16, 7.43, 31.39], [3.22, 1.97, 40.92], [4.82, 14.92, 40.94], [1.61, 14.92, 40.93], [0.1, 1.97, 41.21], [0.1, 14.07, 38.63], [4.84, 1.2, 38.65], [1.6, 1.21, 38.64], [3.22, 14.14, 38.64], [3.22, 2.0, 36.28], [4.77, 14.94, 36.28], [1.66, 14.95, 36.28], [0.1, 2.0, 36.28], [0.11, 14.25, 33.99], [4.75, 1.24, 33.97], [1.83, 1.16, 34.0], [3.21, 14.03, 33.91], [3.82, 2.23, 31.19], [4.84, 15.12, 31.65], [1.95, 15.12, 31.57], [0.36, 1.96, 31.8], [3.22, 12.29, 40.92], [4.82, 9.76, 40.94], [1.61, 9.76, 40.93], [0.1, 12.3, 41.21], [0.1, 8.91, 38.63], [4.84, 11.53, 38.65], [1.6, 11.53, 38.64], [3.22, 8.98, 38.64], [3.22, 12.32, 36.28], [4.77, 9.78, 36.28], [1.66, 9.79, 36.28], [0.1, 12.33, 36.28], [6.2, 8.99, 33.85], [4.54, 11.37, 33.9], [1.48, 11.43, 33.95], [3.12, 8.89, 33.89], [2.62, 12.21, 31.54], [4.73, 10.02, 31.25], [1.76, 9.56, 31.49], [5.89, 12.61, 31.76]], "relaxed_positions_A": [[4.79, 2.15, 6.79], [1.73, 3.49, 6.83], [2.01, 7.4, 6.99], [5.18, 5.65, 7.12], [0.63, 1.52, 7.39], [4.27, 0.04, 7.51], [3.74, 3.92, 7.86], [1.19, 5.39, 7.98], [2.83, 1.77, 8.11], [6.02, 3.58, 8.29], [0.03, 7.35, 8.53], [3.28, 6.03, 8.65], [0.87, 1.77, 9.66], [4.13, 0.38, 9.76], [4.34, 4.26, 10.04], [1.3, 5.98, 10.18], [2.97, 2.41, 10.36], [0.38, 3.87, 10.5], [6.11, 15.48, 10.88], [3.51, 6.28, 11.02], [5.2, 2.11, 11.15], [2.15, 0.37, 11.3], [2.37, 4.25, 11.6], [5.62, 5.63, 11.68], [3.25, 2.11, 12.67], [0.27, 3.49, 12.77], [0.49, 7.36, 13.05], [3.67, 5.63, 13.21], [5.35, 1.45, 13.34], [2.76, 0.0, 13.49], [2.25, 3.87, 13.89], [5.89, 5.32, 14.03], [1.34, 1.76, 14.16], [4.52, 3.49, 14.32], [4.74, 7.36, 14.61], [1.77, 5.99, 14.7], [5.62, 1.76, 15.7], [2.64, 0.38, 15.79], [2.87, 4.26, 16.08], [6.04, 5.99, 16.24], [1.5, 2.42, 16.37], [5.14, 3.87, 16.51], [4.63, 0.0, 16.91], [2.04, 6.29, 17.06], [3.72, 2.11, 17.19], [0.67, 0.38, 17.35], [0.89, 4.26, 17.63], [4.14, 5.63, 17.73], [1.77, 2.11, 18.72], [5.02, 3.49, 18.82], [5.24, 7.36, 19.11], [2.19, 5.63, 19.26], [3.87, 1.45, 19.39], [1.29, 0.0, 19.54], [0.77, 3.87, 19.94], [4.41, 5.32, 20.08], [6.1, 1.76, 20.22], [3.04, 3.49, 20.37], [3.27, 7.36, 20.66], [0.29, 5.99, 20.76], [4.14, 1.76, 21.75], [1.17, 0.38, 21.85], [1.39, 4.26, 22.13], [4.57, 5.99, 22.29], [0.02, 2.42, 22.42], [3.66, 3.87, 22.56], [3.15, 0.0, 22.97], [0.56, 6.29, 23.11], [2.24, 2.11, 23.24], [5.42, 0.38, 23.4], [5.64, 4.26, 23.68], [2.67, 5.63, 23.78], [0.28, 2.12, 24.77], [3.54, 3.49, 24.87], [3.76, 7.36, 25.16], [0.71, 5.63, 25.32], [2.38, 1.46, 25.44], [6.03, 0.0, 25.59], [5.52, 3.88, 25.99], [2.93, 5.34, 26.15], [4.6, 1.75, 26.27], [1.56, 3.48, 26.42], [1.78, 7.37, 26.72], [5.04, 5.99, 26.82], [2.63, 1.74, 27.81], [5.88, 0.39, 27.93], [6.11, 4.19, 28.18], [3.09, 6.02, 28.36], [4.71, 2.38, 28.44], [2.16, 3.87, 28.59], [1.65, 15.47, 28.95], [5.29, 6.29, 29.2], [0.69, 2.12, 29.27], [3.9, 0.37, 29.49], [4.15, 4.25, 29.61], [1.15, 5.58, 29.65], [4.79, 9.9, 6.79], [1.73, 11.23, 6.83], [2.01, 15.14, 6.99], [5.18, 13.39, 7.12], [0.63, 9.26, 7.39], [4.27, 7.78, 7.51], [3.74, 11.66, 7.86], [1.19, 13.14, 7.98], [2.83, 9.51, 8.11], [6.02, 11.32, 8.29], [0.03, 15.09, 8.53], [3.28, 13.77, 8.65], [0.87, 9.51, 9.66], [4.13, 8.12, 9.76], [4.34, 12.0, 10.04], [1.3, 13.72, 10.18], [2.97, 10.15, 10.36], [0.38, 11.61, 10.5], [6.11, 7.74, 10.88], [3.51, 14.02, 11.02], [5.2, 9.86, 11.15], [2.15, 8.12, 11.3], [2.37, 12.0, 11.6], [5.62, 13.37, 11.68], [3.25, 9.86, 12.67], [0.27, 11.23, 12.77], [0.49, 15.1, 13.05], [3.67, 13.37, 13.21], [5.35, 9.19, 13.34], [2.76, 7.74, 13.49], [2.25, 11.61, 13.89], [5.89, 13.07, 14.03], [1.34, 9.5, 14.16], [4.52, 11.23, 14.32], [4.74, 15.1, 14.61], [1.77, 13.73, 14.7], [5.62, 9.5, 15.7], [2.64, 8.13, 15.79], [2.87, 12.0, 16.08], [6.04, 13.73, 16.24], [1.5, 10.16, 16.37], [5.14, 11.61, 16.51], [4.63, 7.74, 16.91], [2.04, 14.03, 17.06], [3.72, 9.86, 17.19], [0.67, 8.13, 17.35], [0.89, 12.0, 17.63], [4.14, 13.37, 17.73], [1.77, 9.86, 18.72], [5.02, 11.23, 18.82], [5.24, 15.1, 19.11], [2.19, 13.37, 19.26], [3.87, 9.19, 19.39], [1.29, 7.74, 19.54], [0.77, 11.61, 19.94], [4.41, 13.07, 20.08], [6.1, 9.5, 20.22], [3.04, 11.23, 20.37], [3.27, 15.1, 20.66], [0.29, 13.73, 20.76], [4.14, 9.5, 21.75], [1.17, 8.13, 21.85], [1.39, 12.0, 22.13], [4.57, 13.73, 22.29], [0.02, 10.16, 22.42], [3.66, 11.61, 22.56], [3.15, 7.74, 22.97], [0.56, 14.03, 23.11], [2.24, 9.86, 23.24], [5.42, 8.13, 23.4], [5.64, 12.0, 23.68], [2.67, 13.37, 23.78], [0.29, 9.86, 24.78], [3.55, 11.23, 24.87], [3.76, 15.11, 25.15], [0.72, 13.37, 25.31], [2.39, 9.19, 25.46], [6.04, 7.74, 25.61], [5.54, 11.61, 25.99], [2.95, 13.07, 26.13], [4.62, 9.49, 26.27], [1.59, 11.23, 26.43], [1.78, 15.11, 26.7], [5.06, 13.73, 26.8], [2.66, 9.49, 27.82], [5.91, 8.12, 27.93], [6.18, 11.97, 28.16], [3.12, 13.77, 28.32], [4.77, 10.12, 28.45], [2.22, 11.6, 28.62], [1.65, 7.74, 29.06], [5.34, 13.99, 29.13], [0.72, 9.9, 29.28], [3.93, 8.2, 29.49], [4.24, 12.02, 29.59], [1.22, 13.38, 29.67], [3.26, 7.12, 40.98], [4.87, 4.59, 41.0], [1.66, 4.59, 41.0], [0.15, 7.13, 41.27], [0.15, 3.74, 38.69], [4.88, 6.36, 38.71], [1.64, 6.36, 38.71], [3.26, 3.82, 38.7], [3.27, 7.16, 36.35], [4.82, 4.61, 36.35], [1.71, 4.62, 36.35], [0.15, 7.16, 36.35], [0.24, 3.79, 34.04], [4.8, 6.38, 34.06], [1.59, 6.29, 33.89], [3.38, 3.79, 33.99], [3.05, 7.01, 31.6], [5.15, 4.82, 31.79], [1.97, 4.3, 31.61], [6.17, 7.42, 31.47], [3.26, 1.96, 40.98], [4.87, 14.91, 41.0], [1.66, 14.91, 41.0], [0.15, 1.97, 41.27], [0.15, 14.07, 38.69], [4.88, 1.2, 38.71], [1.64, 1.2, 38.71], [3.26, 14.14, 38.7], [3.27, 2.0, 36.35], [4.82, 14.94, 36.35], [1.71, 14.94, 36.35], [0.15, 2.0, 36.35], [0.18, 14.23, 34.05], [4.82, 1.22, 34.02], [1.88, 1.14, 34.06], [3.29, 14.01, 33.98], [3.87, 2.22, 31.34], [4.89, 15.08, 31.71], [2.0, 15.08, 31.65], [0.43, 1.9, 31.85], [3.26, 12.29, 40.98], [4.87, 9.75, 41.0], [1.66, 9.75, 41.0], [0.15, 12.29, 41.27], [0.15, 8.9, 38.69], [4.88, 11.52, 38.71], [1.64, 11.52, 38.71], [3.26, 8.98, 38.7], [3.27, 12.32, 36.35], [4.82, 9.78, 36.35], [1.71, 9.78, 36.35], [0.15, 12.32, 36.35], [6.25, 8.96, 33.94], [4.54, 11.34, 33.95], [1.51, 11.41, 34.0], [3.17, 8.86, 33.95], [2.64, 12.18, 31.56], [4.71, 10.02, 31.32], [1.71, 9.57, 31.58], [5.95, 12.56, 31.84]], "largest_force_eV_per_A": 0.013}, "notes_on_the_results": {"known_limit": "Against measurements of liquid metals on crystals with a gap, this method's works of separation did worse than predicting no change. They are those of ideal, clean faces, and can be many times the measured ones, above all on diamond, SiC and nitrides. ", "warnings": ["The slab of FeSi₂ carries a field, by which its levels are put 0.24 eV lower at the interface than in its middle. The values are less sure for that.", "Alone, the slab of FeSi₂ has states deep in its gap, as a face that isn't fully reconstructed does. Its bare levels, the dipole and the work may therefore be far from a real surface's, and so may the line-up where the crystals hardly bond."]}, "run_times": ["structure search with the learned potential PET-MAD and D3 (252 atoms): 426 s on 16 vCPUs (Intel Xeon).", "r²SCAN+rVV10 potentials and edges of a bulk crystal in our DFT code (24 atoms): 9 s on 16 vCPUs (AMD EPYC).", "HSE06 band edges of a bulk crystal in our DFT code (24 atoms): 19 s on 16 vCPUs (AMD EPYC).", "r²SCAN+rVV10 relaxation of a slab in our DFT code, 3 runs (60 to 252 atoms): 138 to 3,024 s each on 16 vCPUs (AMD EPYC).", "r²SCAN+rVV10 single point of a slab in our DFT code (252 atoms): 651 s on 60 vCPUs (Intel Xeon).", "r²SCAN+rVV10 single point of a slab in our DFT code, 2 runs (60 to 192 atoms): 65 to 176 s each on 16 vCPUs (AMD EPYC)."]}